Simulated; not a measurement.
{"material": "Cmcm NiB(010) on Fm-3m K₂Pt(110)", "family": "metals on semiconductors and insulators", "design": {"substrate": "K2Pt", "film": "NiB", "fit": 1}, "method": "One abrupt interface between two stoichiometric slabs in vacuum, at 0 K, with the film strained to the substrate. Indices are on the axes of each space group's standard setting. Each crystal was relaxed beforehand in r²SCAN+rVV10 in VASP. The learned potential PET-MAD ranked its faces and endings, and with D3 chose the arrangement, and but for magnetic metals and some other magnets set the film's thinning and inner displacements and each slab's far face, which DFT holds as they are. r²SCAN+rVV10 in our DFT code (PAW, 480 eV, dipole correction) relaxed up to 6 Å on each side of the interface, and the same atoms of each slab alone, for up to three pairs of endings. The values are those of the pair with the highest work of separation less the cost of its two cuts, which is the potential's less what the bare slabs gain in DFT. Band edges are those of the unstrained bulk crystals in HSE06, plus any spin–orbit shift from r²SCAN in VASP, lined up by the atoms' potentials in each slab's middle, and followed to the interface along any field there.", "check_against_measurements": {"summary": "The barriers were compared with published measurements on 249 pairs, whatever face was measured and with a pair's two barriers related by its measured gap, and were 0.45 eV off for electrons and 0.53 for holes (root mean square), with the largest misses on wide gaps. Their differences between two substrates under one metal beat predicting none, though for electrons only narrowly without the gaps of over 5 eV, but those between two metals on one substrate didn't: they were 0.44 eV off against 0.38, though 70% of those measured at 0.2 eV or more had the right sign. The works were compared with those of 62 pairs, mostly from liquid drops on ceramics or glass and then raised by 28% (the median by which the solid metals' calculated surface energies exceed their liquids' measured surface tensions), and were 0.76 J/m² too high on average, most of all on nitrides, SiC and diamond, and their differences were worse than predicting none (1.04 against 0.54 J/m²). The dipole is unchecked. Where two metals' barriers were calculated to differ by 0.65 eV or more, the measured difference was typically a third of that, so a ranking of metals is the calculation's, and may not hold in real contacts. The 25 electron barriers that were calculated at 0.6 eV or less, with 1.5 eV or more for holes, were 0.5 eV too low on average. About a fifth of the library was added after this comparison: most of its magnets, ordered alloys and semimetals, every crystal of over 24 atoms, and those with Pr, Nd or a noble gas. Eleven electron barriers with those metals, seven of them Cr's, were then 0.77 eV off, or 0.43 without Cr on BN, which was 2.2 eV too low. Three more were stopped unfinished.", "properties": {"electron barrier": {"bar": "missed, with an error in a change of substrate of 0.63 eV, against a bar of 0.40 and 1.31 for predicting no change", "least_change_taken_as_resolved": "0.65 eV"}, "hole barrier": {"bar": "missed, with an error in a change of substrate of 0.80 eV, against a bar of 0.40 and 1.71 for predicting no change", "least_change_taken_as_resolved": "0.8 eV"}}, "failed": {"a barrier's change between two metals on one substrate": "an error of 0.44 eV, against a bar of 0.40 and 0.38 for predicting no change", "work of separation": "an error in a change of 1.04 J/m², against a bar of 0.45 and 0.54 for predicting no change"}}, "known_limit": "Against measurements of liquid metals on crystals with a gap, this method's works of separation did worse than predicting no change. They are those of ideal, clean faces, and can be many times the measured ones, above all on diamond, SiC and nitrides. Our DFT code often warns that a k-mesh, which is shifted off Γ, lacks the crystal's symmetry. For 107 bulk crystals with that warning, the HSE06 gaps were within 0.1 eV of VASP's. Its effect on the slabs is untested.", "warnings": ["Nothing tests how far the two crystals would react in time, or whether this interface could be grown. Other faces, endings or oxygen contents can give very different values."], "substrate": {"formula": "K2Pt", "space_group": "Fm-3m", "lattice_lengths_A": [7.495, 7.495, 7.495], "face": "(110)", "cells_in_the_ending": 1, "outer_planes_before_relaxing": "K₂Pt, K₂Pt at 2.6 Å", "on_the_relaxed_bare_face": "each element's outermost atom lies at a depth of 0.0 Å for K and 0.2 Å for Pt", "hse06_gap_eV": 1.82, "r2scan_rvv10_gap_without_spin_orbit_coupling_eV": 1.55, "spin_orbit_coupling_included": true, "bare_ionisation_energy_eV": 3.57, "bare_electron_affinity_eV": 1.75}, "film": {"formula": "NiB", "space_group": "Cmcm", "lattice_lengths_A": [2.908, 7.304, 2.959], "face": "(010)", "cells_in_the_ending": 1, "outer_planes_before_relaxing": "Ni, B at 0.6 Å, B at 1.6 Å, Ni at 2.1 Å", "on_the_relaxed_bare_face": "each element's outermost atom lies at a depth of 0.0 Å for Ni and 0.4 Å for B", "note": "The lattice lengths are the unstrained crystal's, and the bare levels the strained film's.", "bare_work_function_eV": 5.17}, "fit": "9 cells of NiB(010) on 2 of K₂Pt(110), with [30-1] along [1-1-2], in 79.4 Å² and 162 atoms; the film is strained by +3.4% and −0.8% in the plane and −0.5% along its normal", "values": {"electron_barrier_eV": 0.5, "hole_barrier_eV": 1.32, "work_of_separation_J_per_m2": 1.5, "shortest_distance_across_A": 2.05, "interface_dipole_eV": 2.92}, "standard_errors": {}, "definitions": {"electron_barrier_eV": "The substrate's conduction edge less the Fermi level.", "hole_barrier_eV": "The Fermi level less the substrate's valence edge.", "work_of_separation_J_per_m2": "The energy to part the interface into two relaxed slabs, with the film still strained.", "shortest_distance_across_A": "The shortest distance between an atom of the substrate and one of the film.", "interface_dipole_eV": "How far joining raises the film's levels against the substrate's, from where a common vacuum level puts them."}, "search": ["the learned potential PET-MAD, with D3's dispersion, relaxed 32 placings, and has a work of separation of 1.58 J/m² for this one", "K₂Pt ends, before relaxing and in one cell of its face, in K₂Pt, K₂Pt at 2.6 Å", "NiB ends, before relaxing and in one cell of its face, in Ni, B at 0.6 Å, B at 1.6 Å, Ni at 2.1 Å"], "other_endings": [], "bonding": "shortest distance across 2.05 Å (B–Pt, the film's atom first); contacts within 1.17 times their covalent radii and 0.7 Å of both atoms' shortest: B–Pt 2.5 per nm² at 2.05 Å, Ni–Pt 5.0 per nm² at 2.61–2.67 Å, Ni–K 12.6 per nm² at 3.06–3.42 Å, B–K 5.0 per nm² at 3.07–3.17 Å", "structure": {"cell_A": [[5.3, 7.495, 0.0], [-5.3, 7.495, 0.0], [0.0, 0.0, 46.08]], "symbols": "K K Pt K K Pt K K Pt K K Pt K K Pt K K Pt K K Pt K K Pt K K Pt K K Pt K K Pt K K Pt K K Pt K K Pt K K Pt K K Pt K K Pt K K Pt Ni B B Ni Ni B B Ni Ni B B Ni Ni B B Ni Ni B B Ni Ni B B Ni Ni B B Ni Ni B B Ni Ni B B Ni Ni B B Ni Ni B B Ni Ni B B Ni Ni B B Ni Ni B B Ni Ni B B Ni Ni B B Ni Ni B B Ni Ni B B Ni Ni B B Ni Ni B B Ni Ni B B Ni Ni B B Ni Ni B B Ni Ni B B Ni Ni B B Ni Ni B B Ni Ni B B Ni", "substrate_atoms": 54, "positions_from_the_learned_potential_A": [[-2.65, 9.27, 6.64], [2.65, 5.72, 6.65], [5.29, 7.49, 6.8], [0.0, 5.61, 9.33], [-0.0, 1.88, 9.32], [2.64, 3.75, 9.22], [-2.65, 9.37, 11.94], [2.65, 5.62, 11.94], [-0.0, 0.0, 11.94], [-0.0, 5.62, 14.59], [0.0, 1.87, 14.59], [-2.65, 11.24, 14.59], [-2.65, 9.37, 17.24], [2.65, 5.62, 17.24], [-0.0, 0.0, 17.24], [-0.0, 5.62, 19.89], [0.0, 1.87, 19.89], [2.65, 3.75, 19.89], [-2.65, 9.37, 22.54], [2.65, 5.62, 22.54], [-0.0, 0.0, 22.54], [-0.05, 5.59, 25.28], [0.05, 1.89, 25.29], [2.68, 3.8, 25.11], [-2.4, 9.53, 27.74], [2.84, 5.66, 27.75], [-4.96, 7.81, 28.69], [2.65, 9.27, 6.64], [-2.65, 5.72, 6.65], [-0.01, 7.49, 6.8], [0.0, 13.11, 9.33], [-0.0, 9.38, 9.32], [2.64, 11.24, 9.22], [2.65, 9.37, 11.94], [-2.65, 5.62, 11.94], [0.0, 7.5, 11.94], [-0.0, 13.12, 14.59], [-0.0, 9.37, 14.59], [2.65, 11.24, 14.59], [2.65, 9.37, 17.24], [-2.65, 5.62, 17.24], [-0.0, 7.5, 17.24], [-0.0, 13.12, 19.89], [-0.0, 9.37, 19.89], [2.65, 11.24, 19.89], [2.65, 9.37, 22.54], [-2.65, 5.62, 22.54], [-0.0, 7.5, 22.54], [0.03, 13.1, 25.07], [-0.03, 9.36, 25.08], [2.61, 11.16, 25.11], [2.43, 9.24, 27.73], [-2.9, 5.4, 27.75], [-0.34, 7.12, 28.69], [0.6, 7.88, 39.44], [2.66, 7.46, 39.03], [1.78, 8.71, 38.02], [3.84, 8.3, 37.41], [1.78, 8.71, 35.93], [3.84, 8.3, 35.37], [2.96, 9.55, 34.4], [2.66, 7.46, 33.84], [0.58, 7.88, 32.33], [2.66, 7.46, 31.8], [1.76, 8.72, 30.78], [3.72, 8.3, 30.33], [2.37, 5.38, 39.44], [-0.87, 12.46, 39.03], [3.55, 6.22, 38.02], [0.31, 13.29, 37.41], [3.54, 6.21, 35.93], [0.31, 13.29, 35.37], [4.73, 7.05, 34.39], [-0.87, 12.47, 33.84], [2.36, 5.38, 32.36], [-0.87, 12.46, 31.78], [3.56, 6.2, 30.77], [0.29, 13.18, 30.29], [-1.16, 10.38, 39.44], [0.9, 9.96, 39.03], [0.01, 11.21, 38.02], [2.07, 10.8, 37.41], [0.01, 11.21, 35.93], [2.07, 10.79, 35.37], [1.19, 12.04, 34.4], [0.9, 9.96, 33.83], [-1.15, 10.37, 32.37], [0.89, 9.96, 31.78], [0.01, 11.21, 30.73], [2.06, 10.82, 30.38], [-1.75, 6.22, 39.44], [0.31, 5.8, 39.03], [-0.57, 7.05, 38.02], [1.48, 6.63, 37.41], [-0.58, 7.05, 35.93], [1.49, 6.63, 35.37], [0.6, 7.88, 34.39], [0.3, 5.8, 33.82], [-1.75, 6.22, 32.32], [0.31, 5.79, 31.71], [-0.57, 7.04, 30.71], [1.6, 6.63, 30.33], [0.02, 3.72, 39.44], [2.07, 3.3, 39.03], [1.19, 4.55, 38.02], [-2.05, 11.63, 37.41], [1.19, 4.55, 35.93], [-2.05, 11.63, 35.37], [2.36, 5.38, 34.4], [2.07, 3.29, 33.83], [0.01, 3.72, 32.35], [2.06, 3.29, 31.77], [1.2, 4.56, 30.73], [-2.04, 11.6, 30.38], [-3.52, 8.72, 39.44], [-1.46, 8.3, 39.03], [-2.34, 9.55, 38.02], [-0.28, 9.13, 37.41], [-2.34, 9.55, 35.93], [-0.28, 9.13, 35.37], [-1.17, 10.38, 34.4], [-1.47, 8.29, 33.82], [-3.52, 8.71, 32.32], [-1.46, 8.3, 31.71], [-2.34, 9.55, 30.77], [-0.28, 9.24, 30.29], [2.96, 9.55, 39.44], [-0.28, 1.63, 39.03], [-1.16, 2.88, 38.02], [0.9, 2.47, 37.41], [-1.17, 2.88, 35.93], [0.9, 2.47, 35.37], [0.01, 3.71, 34.39], [-0.27, 1.63, 33.82], [2.97, 9.55, 32.36], [-0.28, 1.64, 31.71], [-1.17, 2.87, 30.73], [0.91, 2.56, 30.29], [4.73, 7.05, 39.44], [-3.81, 6.63, 39.03], [-4.7, 7.88, 38.02], [-2.64, 7.46, 37.41], [-4.7, 7.88, 35.93], [-2.64, 7.46, 35.37], [-3.52, 8.71, 34.38], [-3.81, 6.63, 33.82], [4.75, 7.05, 32.33], [-3.82, 6.62, 31.71], [-4.7, 7.89, 30.71], [-2.64, 7.47, 30.27], [1.19, 12.05, 39.44], [-2.05, 4.13, 39.03], [-2.93, 5.38, 38.02], [-0.87, 4.97, 37.41], [-2.93, 5.38, 35.93], [-0.87, 4.97, 35.37], [-1.75, 6.22, 34.38], [-2.04, 4.14, 33.83], [1.18, 12.05, 32.36], [-2.03, 4.14, 31.77], [-2.93, 5.37, 30.77], [-0.88, 4.87, 30.29]], "relaxed_positions_A": [[-2.65, 9.27, 6.64], [2.65, 5.72, 6.65], [5.29, 7.49, 6.8], [0.0, 5.61, 9.33], [-0.0, 1.88, 9.32], [2.64, 3.75, 9.22], [-2.65, 9.37, 11.94], [2.65, 5.62, 11.94], [0.0, 0.0, 11.94], [0.0, 5.62, 14.59], [0.0, 1.87, 14.59], [-2.65, 11.24, 14.59], [-2.65, 9.37, 17.24], [2.65, 5.62, 17.24], [0.0, 0.0, 17.24], [0.0, 5.62, 19.89], [0.0, 1.87, 19.89], [2.65, 3.75, 19.89], [-2.65, 9.37, 22.54], [2.65, 5.62, 22.54], [0.0, 0.0, 22.54], [-0.05, 5.57, 25.27], [0.05, 1.91, 25.28], [2.69, 3.81, 25.1], [-2.4, 9.53, 27.71], [2.83, 5.67, 27.74], [-4.94, 7.81, 28.66], [2.65, 9.27, 6.64], [-2.65, 5.72, 6.65], [-0.01, 7.49, 6.8], [0.0, 13.11, 9.33], [-0.0, 9.38, 9.32], [2.64, 11.24, 9.22], [2.65, 9.37, 11.94], [-2.65, 5.62, 11.94], [0.0, 7.5, 11.94], [0.0, 13.12, 14.59], [0.0, 9.37, 14.59], [2.65, 11.24, 14.59], [2.65, 9.37, 17.24], [-2.65, 5.62, 17.24], [0.0, 7.5, 17.24], [0.0, 13.12, 19.89], [0.0, 9.37, 19.89], [2.65, 11.24, 19.89], [2.65, 9.37, 22.54], [-2.65, 5.62, 22.54], [0.0, 7.5, 22.54], [0.04, 13.1, 25.06], [-0.03, 9.37, 25.07], [2.61, 11.16, 25.1], [2.48, 9.26, 27.74], [-2.89, 5.41, 27.71], [-0.34, 7.13, 28.66], [0.6, 7.89, 39.47], [2.66, 7.47, 39.06], [1.78, 8.72, 38.05], [3.84, 8.3, 37.44], [1.78, 8.72, 35.96], [3.84, 8.3, 35.4], [2.96, 9.55, 34.43], [2.66, 7.47, 33.86], [0.58, 7.88, 32.34], [2.66, 7.47, 31.83], [1.78, 8.74, 30.78], [3.73, 8.27, 30.36], [2.37, 5.39, 39.47], [-0.87, 12.46, 39.06], [3.54, 6.22, 38.05], [0.3, 13.3, 37.44], [3.54, 6.22, 35.96], [0.31, 13.3, 35.4], [4.73, 7.05, 34.42], [-0.87, 12.47, 33.85], [2.35, 5.37, 32.39], [-0.87, 12.46, 31.79], [3.55, 6.2, 30.78], [0.27, 13.2, 30.31], [-1.17, 10.38, 39.47], [0.89, 9.97, 39.06], [0.01, 11.22, 38.05], [2.07, 10.8, 37.44], [0.01, 11.21, 35.96], [2.07, 10.8, 35.4], [1.19, 12.05, 34.43], [0.9, 9.96, 33.85], [-1.15, 10.38, 32.39], [0.89, 9.97, 31.79], [0.01, 11.21, 30.74], [2.07, 10.82, 30.4], [-1.75, 6.22, 39.47], [0.31, 5.8, 39.06], [-0.58, 7.05, 38.05], [1.48, 6.63, 37.44], [-0.58, 7.05, 35.96], [1.48, 6.63, 35.4], [0.59, 7.88, 34.42], [0.29, 5.81, 33.83], [-1.74, 6.22, 32.33], [0.31, 5.79, 31.71], [-0.56, 7.05, 30.7], [1.59, 6.66, 30.36], [0.01, 3.72, 39.47], [2.07, 3.3, 39.06], [1.19, 4.55, 38.05], [-2.05, 11.63, 37.44], [1.19, 4.55, 35.96], [-2.05, 11.63, 35.4], [2.36, 5.38, 34.43], [2.07, 3.29, 33.85], [0.01, 3.72, 32.37], [2.06, 3.3, 31.79], [1.2, 4.56, 30.74], [-2.05, 11.6, 30.4], [-3.52, 8.72, 39.47], [-1.46, 8.3, 39.06], [-2.34, 9.55, 38.05], [-0.29, 9.13, 37.44], [-2.35, 9.55, 35.96], [-0.28, 9.13, 35.4], [-1.17, 10.38, 34.43], [-1.46, 8.29, 33.83], [-3.53, 8.71, 32.33], [-1.45, 8.31, 31.72], [-2.34, 9.56, 30.78], [-0.25, 9.23, 30.31], [2.96, 9.55, 39.47], [-0.28, 1.64, 39.06], [-1.17, 2.89, 38.05], [0.89, 2.47, 37.44], [-1.17, 2.89, 35.96], [0.89, 2.47, 35.4], [0.01, 3.72, 34.42], [-0.27, 1.63, 33.83], [2.97, 9.56, 32.39], [-0.28, 1.65, 31.71], [-1.18, 2.88, 30.74], [0.92, 2.55, 30.3], [4.72, 7.05, 39.47], [-3.82, 6.63, 39.06], [-4.7, 7.88, 38.05], [-2.64, 7.47, 37.44], [-4.7, 7.88, 35.96], [-2.64, 7.47, 35.4], [-3.52, 8.71, 34.41], [-3.81, 6.64, 33.83], [4.74, 7.05, 32.34], [-3.83, 6.62, 31.72], [-4.72, 7.89, 30.7], [-2.64, 7.47, 30.31], [1.19, 12.05, 39.47], [-2.05, 4.14, 39.06], [-2.93, 5.39, 38.05], [-0.87, 4.97, 37.44], [-2.94, 5.38, 35.96], [-0.87, 4.97, 35.4], [-1.76, 6.22, 34.41], [-2.05, 4.15, 33.85], [1.18, 12.05, 32.39], [-2.03, 4.14, 31.79], [-2.94, 5.37, 30.78], [-0.9, 4.89, 30.31]], "largest_force_eV_per_A": 0.024}, "run_times": ["structure search with the learned potential PET-MAD and D3 (162 atoms): 213 s on 16 vCPUs (AMD EPYC).", "r²SCAN+rVV10 potentials and edges of a bulk crystal in our DFT code (3 atoms): 7 s on 16 vCPUs (AMD EPYC).", "HSE06 band edges of a bulk crystal in our DFT code (3 atoms): 7 s on 16 vCPUs (AMD EPYC).", "r²SCAN+rVV10 relaxation of a slab in our DFT code, 3 runs (54 to 162 atoms): 67 to 723 s each on 16 vCPUs (Intel Xeon).", "r²SCAN+rVV10 single point of a slab in our DFT code, 3 runs (54 to 162 atoms): 155 to 1,237 s each on 16 vCPUs (Intel Xeon)."]}